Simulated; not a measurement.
{"property": "how strain changes a point defect's energies", "host": "wurtzite GaN", "formula": "GaN", "defect": "In on a site of Ga paired with an interstitial Ga", "symbol": "In_Ga–Ga_i", "method": "Plane-wave PAW DFT, in a supercell of 156 sites with one k-point away from Γ, Gaussian smearing of 0.01 eV and no symmetry, at 0 K and without vibrations, dispersion or spin–orbit coupling. Each charge starts from its own lowest site, structure and spin, which a search of many sites, rebonded shapes and random moves had found in r²SCAN and HSE06, without strain and with an older build. HSE06 relaxed the atoms to 0.005 eV/Å without strain, and to 0.01 at each strain of the series. DD-r²SCAN and r²SCAN each moved the atoms again, without strain. Each method has its own lattice and elastic constants, and its cutoff's middle is 510 eV in HSE06, 570 eV in DD-r²SCAN and 570 eV in r²SCAN. DD-r²SCAN is a dielectric-dependent global hybrid on r²SCAN, whose 18.4% of exact exchange is the inverse of r²SCAN's optical permittivity. G₀W₀ gives only the slope of the host's gap, on r²SCAN's orbitals and lattice and among 6×6×2 k-points, and warned that its gap or screening isn't converged. Each relaxed cell was searched for lower electronic states. A strained one starts from the unstrained structure and magnetic order, so another form may come lower under strain. Dipoles come from the stress less the perfect supercell's, averaged over the defect's own symmetry. Charged formation energies have Kumagai and Oba's correction, with r²SCAN's static permittivity and its slope in the strain. Their dipoles take the band edge's own slope, in place of the program's estimated offset.", "known_error": "Against measurements, and as a share of their mean size, HSE06 missed the volumes of 12 dopants in Si, Ge, GaAs and diamond by 20% on average, the pressure shifts of 16 levels in Si, Ge, GaAs and InP by 19%, and the traceless dipoles of 6 defects in Si and diamond by 26%, with every clear sign right. Most of those levels' shifts are largely the band's own. No other host was checked, and so no oxide or nitride.", "definitions": "Strain and stress are positive in tension. The conventional cell's a lies along x and its b in the plane of x and y, and tensors are listed as xx, yy, zz, yz, xz and xy. The elastic dipole is minus the formation energy's slope in the strain, with the atoms' chemical potentials fixed. The relaxation volume is that energy's slope in the pressure, where 1 Å³ is 6.24 meV/GPa. It's the crystal's change of volume at a fixed number of sites. An atom's listed neighbours are only its nearest, and may leave out bonds that are over about a tenth longer. A charged defect's values depend on where its electrons go, and have the Fermi level tied to the valence band's top unless they name the conduction band. Where a strain splits either edge, dipoles and slopes take its mean, while the series takes the highest valence state and the lowest conduction one. Under biaxial strain the crystal is a film on the named plane with a free face, and under uniaxial stress a bar along the named direction with free sides, both by linear elasticity. Slopes are for the printed orientation under each equivalent plane or direction. The series takes at each sign the one that lowers the energy most, as if the defect could turn. Each charge is oriented and turned by itself, so the difference of two charges' printed slopes needn't be a level's. The values hold only for the printed form and its copies under the host's symmetry. Any form on an unlike site or along an unlike bond (basal instead of along c, or the reverse) wasn't strained, though it can lie close in energy and have slopes of the other sign.", "notes": ["By the search it can also take the charge -1, at which it wasn't strained."], "host_crystal": {"space_group": "P6_3mc", "a_b_c_Å": {"HSE06": [3.185, 3.185, 5.178], "DD-r²SCAN": [3.171, 3.171, 5.157], "r²SCAN": [3.184, 3.184, 5.184]}, "volume_per_atom_Å3": {"HSE06": 11.37, "DD-r²SCAN": 11.23, "r²SCAN": 11.38}, "bulk_modulus_GPa": {"HSE06": 199, "DD-r²SCAN": 209, "r²SCAN": 196}, "elastic_constants_in_HSE06_GPa": {"C11": 368, "C12": 134, "C13": 96, "C33": 402, "C44": 101, "C66": 117}, "band_gap_eV": {"HSE06": 3.22, "DD-r²SCAN": 3.81, "r²SCAN": 2.37}, "gap_under_pressure_meV_per_GPa": {"HSE06": 38.6, "DD-r²SCAN": 37.6, "r²SCAN": 35.7, "G₀W₀": 46.2}, "dipole_to_add_per_unit_charge_for_the_conduction_band_in_HSE06_eV": [5.9, 5.9, 11.2, 0.0, 0.0, 0.0]}, "states": [{"charge": 3, "net_spin_μB": 0, "structure_in_HSE06": {"point_group_within_0.1_Å": "m", "in_words": "One In has 4 N at 2.08 to 2.20 Å, and lies on a site of Ga, which in the perfect crystal has 4 neighbours at a mean 1.95 Å. One Ga lies between the sites, with 3 N at 1.92 to 1.94 Å and 6 Ga at 2.38 to 2.62 Å. The host's other largest moves are Ga by 0.32 Å and Ga by 0.32 Å.", "nearest_atoms_Å": ["Ga 1.66 -0.96 -0.76", "In -1.66 0.96 0.75", "N 0.14 -0.08 0.04", "N 3.11 -0.01 0.10", "N 1.56 -2.69 0.10", "N -1.63 2.93 0.08", "N -3.35 -0.05 0.08", "N -1.62 0.94 2.85", "Ga 3.31 0.17 -2.04", "Ga 1.50 -2.96 -2.04", "Ga -0.17 0.10 -2.02", "Ga 3.29 -1.91 0.93", "Ga 1.59 1.08 0.89", "Ga -0.15 -1.92 0.88"]}, "Bader_charges_and_volumes_in_HSE06": "In +1.62 e and 13.7 Å³; Ga +1.63 e and 7.4 Å³; the perfect host's Ga +1.69 e and 9.1 Å³; the perfect host's N -1.69 e and 13.7 Å³", "elastic_dipole_eV": {"HSE06": [30.1, 31.2, 20.5, -0.4, 0.7, 1.0], "DD-r²SCAN": [31.2, 32.3, 20.9, -0.4, 0.7, 1.0], "r²SCAN": [31.4, 32.5, 21.7, -0.4, 0.8, 1.0]}, "relaxation_volume_Å3": {"HSE06": 21.9, "DD-r²SCAN": 21.5, "r²SCAN": 23.3}, "relaxation_volume_with_the_Fermi_level_at_the_conduction_band_Å3": {"HSE06": 40.5, "DD-r²SCAN": 39.6, "r²SCAN": 40.4}, "slopes_of_the_formation_energy": {"meV_per_%_of_biaxial_strain": {"(0 0 1)": {"HSE06": -514, "DD-r²SCAN": -533, "r²SCAN": -537}}, "meV_per_%_of_strain_under_uniaxial_stress": {"[1 0 0], [0 1 0]": {"HSE06": -167, "DD-r²SCAN": -172, "r²SCAN": -174}, "[1 1 0]": {"HSE06": -189, "DD-r²SCAN": -194, "r²SCAN": -196}}}}, {"charge": 1, "net_spin_μB": 0, "structure_in_HSE06": {"point_group_within_0.1_Å": "1", "in_words": "One In has 4 N at 2.09 to 2.16 Å, and lies on a site of Ga, which in the perfect crystal has 4 neighbours at a mean 1.95 Å. One N has 4 Ga at 1.90 to 1.99 Å, and lies 0.79 Å from a site of N, which in the perfect crystal has 4 neighbours at a mean 1.95 Å. One Ga lies between the sites, with 3 N at 1.90 to 2.12 Å, 1 Ga at 2.25 Å, 2 Ga at 2.43 to 2.45 Å and 2 Ga at 2.60 to 2.64 Å. The host's other largest moves are Ga by 0.51 Å, Ga by 0.40 Å and Ga by 0.38 Å.", "nearest_atoms_Å": ["In 2.79 0.86 0.36", "N -1.95 -0.10 0.51", "Ga -0.84 -0.76 -0.87", "Ga -3.60 0.86 0.46", "Ga -0.37 1.07 0.68", "Ga -2.16 -2.07 0.68", "N 0.98 -0.12 -0.31", "N 4.50 -0.14 -0.31", "N 2.78 2.84 -0.31", "N 2.81 0.84 2.47", "N -0.46 -2.75 -0.27", "Ga -1.93 -0.11 -2.73", "Ga -0.43 -2.86 -2.35", "Ga 1.21 -0.03 -2.37"]}, "Bader_charges_and_volumes_in_HSE06": "In +1.60 e and 13.7 Å³; N -1.71 e and 12.8 Å³; Ga +0.85 e and 11.0 Å³", "elastic_dipole_eV": {"HSE06": [25.2, 27.9, 45.8, 1.5, -1.6, 3.6], "DD-r²SCAN": [26.2, 28.9, 47.4, 1.6, -1.8, 3.8], "r²SCAN": [25.8, 28.3, 45.7, 1.4, -1.5, 3.5]}, "relaxation_volume_Å3": {"HSE06": 26.6, "DD-r²SCAN": 26.2, "r²SCAN": 27.2}, "relaxation_volume_with_the_Fermi_level_at_the_conduction_band_Å3": {"HSE06": 32.8, "DD-r²SCAN": 32.3, "r²SCAN": 32.9}, "slopes_of_the_formation_energy": {"meV_per_%_of_biaxial_strain": {"(0 0 1)": {"HSE06": -312, "DD-r²SCAN": -320, "r²SCAN": -327}}, "meV_per_%_of_strain_under_uniaxial_stress": {"[1 0 0]": {"HSE06": -88, "DD-r²SCAN": -90, "r²SCAN": -94}, "[1 1 0]": {"HSE06": -156, "DD-r²SCAN": -160, "r²SCAN": -158}, "[0 1 0]": {"HSE06": -74, "DD-r²SCAN": -73, "r²SCAN": -79}}}}], "levels": [{"transition": "(+3/+1)", "above_the_valence_band_eV": {"HSE06": 2.06, "DD-r²SCAN": 2.32, "r²SCAN": 1.47}, "growth_of_its_distance_from_the_valence_band_meV_per_GPa": {"HSE06": 15, "DD-r²SCAN": 15, "r²SCAN": 12}, "growth_of_its_distance_from_the_conduction_band_meV_per_GPa": {"HSE06": 24, "DD-r²SCAN": 23, "r²SCAN": 24}}], "agreement_of_the_methods": "Each of the defect's volumes and slopes has 3 methods. Of the 13 that aren't close to zero, they agree on every sign, and their range is a median 4% of the largest size. They agree on the order of the charges' volumes.", "series_in_HSE06": {"hydrostatic_pressure": {"volume_change_%": [-1.5, 0.0, 1.5], "pressure_GPa": [3.09, 0.0, -2.88], "band_gap_eV": [3.341, 3.225, 3.11], "charge_+3": {"change_in_formation_energy_meV": [409, 0, -400], "the_same_at_the_conduction_band_meV": [757, 0, -745], "mean_distance_from_In_to_its_4_nearest_N_Å": [2.105, 2.115, 2.125], "mean_distance_from_Ga_to_its_3_nearest_N_Å": [1.93, 1.929, 1.927]}, "charge_+1": {"change_in_formation_energy_meV": [503, 0, -487], "the_same_at_the_conduction_band_meV": [619, 0, -602], "mean_distance_from_In_to_its_4_nearest_N_Å": [2.102, 2.112, 2.122], "mean_distance_from_Ga_to_its_3_nearest_N_Å": [2.002, 2.009, 2.016]}, "(+3/+1)_above_the_valence_band_eV": [2.11, 2.064, 2.02]}, "biaxial_strain_on_(0 0 1)": {"strain_%": [-2.0, -1.0, 0.0, 1.0, 2.0], "stress_GPa": [-9.77, -4.71, 0.0, 4.37, 8.4], "volume_change_per_unit_strain": 1.52, "band_gap_eV": [3.321, 3.282, 3.225, 3.094, 2.944], "rise_of_the_valence_top_beyond_its_mean_slope_meV": [15, 4, 0, 62, 137], "charge_+3": {"change_in_formation_energy_meV": [1081, 526, 0, -322, -599], "the_same_at_the_conduction_band_meV": [1369, 697, 0, -715, -1442], "mean_distance_from_In_to_its_4_nearest_N_Å": [2.093, 2.103, 2.115, 2.127, 2.139], "mean_distance_from_Ga_to_its_3_nearest_N_Å": [1.913, 1.921, 1.929, 1.936, 1.944]}, "charge_+1": {"change_in_formation_energy_meV": [606, 307, 0, -257, -515], "the_same_at_the_conduction_band_meV": [703, 364, 0, -388, -796], "mean_distance_from_In_to_its_4_nearest_N_Å": [2.092, 2.102, 2.112, 2.123, 2.134], "mean_distance_from_Ga_to_its_3_nearest_N_Å": [1.988, 1.998, 2.009, 2.02, 2.032]}, "(+3/+1)_above_the_valence_band_eV": [1.827, 1.954, 2.064, 2.097, 2.106]}, "uniaxial_stress_along_[1 0 0]_unless_another_is_named": {"strain_%": [-1.0, 0.0, 1.0], "stress_GPa": [-3.15, 0.0, 3.02], "volume_change_per_unit_strain": 0.52, "band_gap_eV": [3.206, 3.225, 3.166], "rise_of_the_valence_top_beyond_its_mean_slope_meV": [39, 0, 36], "charge_+3": {"direction": ["[1 0 0]", null, "[1 1 0]"], "change_in_formation_energy_meV": [278, 0, -89], "the_same_at_the_conduction_band_meV": [222, 0, -266], "mean_distance_from_In_to_its_4_nearest_N_Å": [2.111, 2.115, 2.12], "mean_distance_from_Ga_to_its_3_nearest_N_Å": [1.927, 1.929, 1.933]}, "charge_+1": {"direction": ["[0 1 0]", null, "[1 1 0]"], "change_in_formation_energy_meV": [110, 0, -123], "the_same_at_the_conduction_band_meV": [91, 0, -182], "mean_distance_from_In_to_its_4_nearest_N_Å": [2.11, 2.112, 2.116], "mean_distance_from_Ga_to_its_3_nearest_N_Å": [2.003, 2.009, 2.012]}, "(+3/+1)_above_the_valence_band_eV": [1.979, 2.064, 2.047]}}, "run_times": ["HSE06 relaxation and search for lower states of the perfect supercell, in the DFT code (156 atoms): 30 s on one H200.", "HSE06 relaxation and search for lower states, in the DFT code, 2 runs (157 atoms): 30 to 32 s each on one H100.", "HSE06 relaxations and searches for lower states under strain of the perfect supercell, in the DFT code, 4 runs (156 atoms): 46 to 88 s each on one H200.", "HSE06 relaxations and searches for lower states under strain of the perfect supercell, in the DFT code (156 atoms): 52 s on one H100.", "HSE06 relaxations and searches for lower states under strain, in the DFT code, 2 runs (157 atoms): 190 to 231 s each on one H100.", "DD-r²SCAN relaxation and search for lower states of the perfect supercell, in the DFT code (156 atoms): 40 s on one H200.", "DD-r²SCAN relaxation and search for lower states, in the DFT code, 2 runs (157 atoms): 38 to 45 s each on one H100.", "r²SCAN relaxation and search for lower states of the perfect supercell, in the DFT code (156 atoms): 181 s on 8 vCPUs (AMD EPYC).", "r²SCAN relaxation and search for lower states, in the DFT code, 2 runs (157 atoms): 198 to 222 s each on 8 vCPUs (AMD EPYC 9755)."]}